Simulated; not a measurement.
{"series": "Adsorption of CHF3 on monoclinic HfO₂(-111)", "what_changes": "how the surface is ended", "about": "These values are gathered from the members' own records, and the series may have further members that aren't given here. A pair of members is compared in the methods that have both. The methods disagree on it if two put it in opposite orders, each by more than any stated margin, and it's otherwise too close to tell if one is within that margin. Signs are counted likewise. A percentage is null where the mean size is within the margin. Agreement between methods doesn't show that they're right.", "quantities": [{"quantity": "adsorption energy, in eV", "methods_and_checks": ["Plane-wave PAW DFT, with one adsorbate in a periodic slab's cell. A learned potential proposed the poses, r²SCAN+rVV10 relaxed the best, and the other functionals took its lowest structure, which they relaxed again on metals and left as it was elsewhere, so another form may be lower in them. Each value is for the lowest structure found in which the adsorbate stays whole, counted from the clean slab and the free adsorbate, and is negative for binding. A member that reacted in every start, or in effect in its lowest structure, is missing. Reactions weren't searched for and no barrier was calculated, so a member with no remark on a lower product may be only metastable too. Members can also differ in their cell, as each one's coverage shows, and unlike surfaces in their slab's thickness and in how fully they're ended."], "members": [{"member": "bare monoclinic HfO₂(-111)", "note": "0.8 per nm²; F bonded to the surface's Hf at 2.49 Å; its class is unchecked against measurements", "r²SCAN+rVV10": -0.76, "rev-vdW-DF2": -0.55, "RPBE-D3": -0.4, "HSE06-D3": -0.61, "ωB97M-V": -0.77}, {"member": "chlorinated monoclinic HfO₂(-111), with 2.3 terminal Cl and 6.9 bridging Cl per nm²", "note": "0.8 per nm²; no bond to the surface; its class is unchecked against measurements", "r²SCAN+rVV10": -0.26, "rev-vdW-DF2": -0.21, "RPBE-D3": -0.18, "HSE06-D3": -0.23, "ωB97M-V": -0.27}, {"member": "fluorinated monoclinic HfO₂(-111), with 18.3 F per nm²", "note": "0.8 per nm²; F bonded to the surface's Hf at 2.60 Å; counted from a metastable form of the clean slab; its class is unchecked against measurements", "r²SCAN+rVV10": -0.43, "rev-vdW-DF2": -0.23, "RPBE-D3": -0.03, "HSE06-D3": -0.28, "ωB97M-V": -0.42}, {"member": "hydroxylated monoclinic HfO₂(-111), with 2.3 terminal OH and 2.3 bridging OH per nm²", "note": "0.8 per nm²; F bonded to the surface's Hf at 2.45 Å; its class is unchecked against measurements", "r²SCAN+rVV10": -0.68, "rev-vdW-DF2": -0.51, "RPBE-D3": -0.41, "HSE06-D3": -0.56, "ωB97M-V": -0.68}, {"member": "hydroxylated monoclinic HfO₂(-111), with 2.3 terminal OH, 2.3 bridging OH and 2.3 H₂O per nm²", "note": "0.8 per nm²; F bonded to the surface's Hf at 2.56 Å; its class is unchecked against measurements", "r²SCAN+rVV10": -0.6, "rev-vdW-DF2": -0.43, "RPBE-D3": -0.33, "HSE06-D3": -0.47, "ωB97M-V": -0.58}], "agreement": {"margin": 0.05, "all methods": {"on_each_member's_sign": {"agree": 4, "disagree": 0, "too_close_to_tell": 1}, "on_each_pair's_order": {"agree": 8, "disagree": 1, "too_close_to_tell": 1}}, "rev-vdW-DF2 against r²SCAN+rVV10": {"on_each_member's_sign": {"agree": 5, "disagree": 0}, "on_each_pair's_order": {"agree": 8, "disagree": 0, "too_close_to_tell": 2}, "mean_difference": 0.16, "mean_absolute_difference_as_percent_of_the_mean_size": 29.3, "mean_absolute_difference_in_changes_between_members_as_percent_of_their_mean_size": 28.0}, "RPBE-D3 against r²SCAN+rVV10": {"on_each_member's_sign": {"agree": 4, "disagree": 0, "too_close_to_tell": 1}, "on_each_pair's_order": {"agree": 8, "disagree": 1, "too_close_to_tell": 1}, "mean_difference": 0.276, "mean_absolute_difference_as_percent_of_the_mean_size": 50.5, "mean_absolute_difference_in_changes_between_members_as_percent_of_their_mean_size": 58.4}, "HSE06-D3 against r²SCAN+rVV10": {"on_each_member's_sign": {"agree": 5, "disagree": 0}, "on_each_pair's_order": {"agree": 8, "disagree": 0, "too_close_to_tell": 2}, "mean_difference": 0.116, "mean_absolute_difference_as_percent_of_the_mean_size": 21.2, "mean_absolute_difference_in_changes_between_members_as_percent_of_their_mean_size": 21.6}, "ωB97M-V against r²SCAN+rVV10": {"on_each_member's_sign": {"agree": 5, "disagree": 0}, "on_each_pair's_order": {"agree": 10, "disagree": 0}, "mean_difference": 0.002, "mean_absolute_difference_as_percent_of_the_mean_size": 1.8, "mean_absolute_difference_in_changes_between_members_as_percent_of_their_mean_size": 6.4}}}]}